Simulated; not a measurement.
{"series": "Adsorption of MoO2Cl2 on H-ended (100) faces, beyond DFT", "what_changes": "the semiconductor", "about": "These values are gathered from the members' own records, and the series may have further members that aren't given here. A pair of members is compared in the methods that have both. The methods disagree on it if two put it in opposite orders, each by more than any stated margin, and it's otherwise too close to tell if one is within that margin. Signs are counted likewise. A percentage is null where the mean size is within the margin. Agreement between methods doesn't show that they're right.", "quantities": [{"quantity": "adsorption energy, in eV", "methods_and_checks": ["Plane-wave PAW DFT, with one adsorbate in a periodic slab's cell. A learned potential proposed the poses, r²SCAN+rVV10 relaxed the best, and the other functionals took its lowest structure, which they relaxed again on metals and left as it was elsewhere, so another form may be lower in them. Each value is for the lowest structure found in which the adsorbate stays whole, counted from the clean slab and the free adsorbate, and is negative for binding. A member that reacted in every start, or in effect in its lowest structure, is missing. Reactions weren't searched for and no barrier was calculated, so a member with no remark on a lower product may be only metastable too. Members can also differ in their cell, as each one's coverage shows, and unlike surfaces in their slab's thickness and in how fully they're ended. The methods beyond DFT are single points on r²SCAN+rVV10's structures. The RPA takes the whole slab and PBEsol's orbitals, and rSE adds renormalised single excitations. A CCSD(T)-corrected value is RPA+rSE's on the slab, or failing that r²SCAN+rVV10's, plus CCSD(T)'s difference from it on a capped cluster."], "members": [{"member": "Si(100)-(2×1), with one H on each dimer atom", "note": "0.8 per nm²; no bond to the surface; the search also met a lower product of a reaction, at -1.39 eV in r²SCAN+rVV10; in r²SCAN+rVV10 its class is unchecked against measurements; in CCSD(T) its class is unchecked against measurements", "CCSD(T)-corrected": -0.48, "RPA+rSE": -0.52, "RPA": -0.35, "r²SCAN+rVV10": -0.44, "rev-vdW-DF2": -0.39, "RPBE-D3": -0.44, "HSE06-D3": -0.65, "ωB97M-V": -0.51}, {"member": "Si₀.₅Ge₀.₅(100)-(2×1), with one H on each dimer atom", "note": "0.8 per nm²; no bond to the surface; the search also met a lower product of a reaction, at -1.14 eV in r²SCAN+rVV10; in r²SCAN+rVV10 its class is unchecked against measurements; in RPA+rSE its class is unchecked against measurements", "RPA+rSE": -0.55, "RPA": -0.37, "r²SCAN+rVV10": -0.47, "rev-vdW-DF2": -0.39, "RPBE-D3": -0.47, "HSE06-D3": -0.67, "ωB97M-V": -0.52}], "agreement": {"margin": 0.05, "all methods": {"on_each_member's_sign": {"agree": 2, "disagree": 0}, "on_each_pair's_order": {"agree": 0, "disagree": 0, "too_close_to_tell": 1}}, "RPA against RPA+rSE": {"on_each_member's_sign": {"agree": 2, "disagree": 0}, "on_each_pair's_order": {"agree": 0, "disagree": 0, "too_close_to_tell": 1}, "mean_difference": 0.175, "mean_absolute_difference_as_percent_of_the_mean_size": 32.7, "mean_absolute_difference_in_changes_between_members_as_percent_of_their_mean_size": null}, "r²SCAN+rVV10 against RPA+rSE": {"on_each_member's_sign": {"agree": 2, "disagree": 0}, "on_each_pair's_order": {"agree": 0, "disagree": 0, "too_close_to_tell": 1}, "mean_difference": 0.08, "mean_absolute_difference_as_percent_of_the_mean_size": 15.0, "mean_absolute_difference_in_changes_between_members_as_percent_of_their_mean_size": null}, "rev-vdW-DF2 against RPA+rSE": {"on_each_member's_sign": {"agree": 2, "disagree": 0}, "on_each_pair's_order": {"agree": 0, "disagree": 0, "too_close_to_tell": 1}, "mean_difference": 0.145, "mean_absolute_difference_as_percent_of_the_mean_size": 27.1, "mean_absolute_difference_in_changes_between_members_as_percent_of_their_mean_size": null}, "RPBE-D3 against RPA+rSE": {"on_each_member's_sign": {"agree": 2, "disagree": 0}, "on_each_pair's_order": {"agree": 0, "disagree": 0, "too_close_to_tell": 1}, "mean_difference": 0.08, "mean_absolute_difference_as_percent_of_the_mean_size": 15.0, "mean_absolute_difference_in_changes_between_members_as_percent_of_their_mean_size": null}, "HSE06-D3 against RPA+rSE": {"on_each_member's_sign": {"agree": 2, "disagree": 0}, "on_each_pair's_order": {"agree": 0, "disagree": 0, "too_close_to_tell": 1}, "mean_difference": -0.125, "mean_absolute_difference_as_percent_of_the_mean_size": 23.4, "mean_absolute_difference_in_changes_between_members_as_percent_of_their_mean_size": null}, "ωB97M-V against RPA+rSE": {"on_each_member's_sign": {"agree": 2, "disagree": 0}, "on_each_pair's_order": {"agree": 0, "disagree": 0, "too_close_to_tell": 1}, "mean_difference": 0.02, "mean_absolute_difference_as_percent_of_the_mean_size": 3.7, "mean_absolute_difference_in_changes_between_members_as_percent_of_their_mean_size": null}}}]}